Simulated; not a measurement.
{"formula": "SrYPt2", "space_group": "Pmn2_1", "property": "orbital make-up of the electronic states", "method": {"name": "r²SCAN, with Löwdin's projections of the states", "program": "our DFT code", "known_error": "In our tests on 61 crystals, our DFT code and VASP agreed within 0.05 eV on a centre and 1 point on a share nine times in ten, but another choice of orbitals often changes a share by 10 to 60% of itself, and typically moves a centre by 0.1 eV, or by 0.3 for an early metal's d and 0.7 for a metal's p."}, "notes": ["Our DFT code projects the states on free atoms' orbitals, made orthogonal by Löwdin's method, and our own script averages over energy, so counts and shares are approximate.", "A shell's centre is the mean energy of the middle 80% of its filled states, over all its element's atoms, and its marks are the means around their 10% and 90% points. Its count includes its share of the bonds, so a formally empty shell has one too.", "Energies are from the Fermi level, and states are counted down to −12 eV, or −17 for Y 4d. A shell may have gaps between its marks, so its centre is a mean and needn't be a level. Weight in a distant band can pull a mark far out, and the centre too.", "Densities of states are of both spins, and are converged to about 5%, except beside narrow peaks and in dips. Those at the Fermi level are averaged over about 0.1 eV, so beside a steep edge they take in its tail.", "The rest of the states lies in shells that aren't named, such as most elements' outer s, or in no orbital, as between the atoms. Most metals' empty p shells aren't projected on, so their neighbours' counts and shares take in part of that weight.", "The empty d shell of Sr is projected on for the shares, and not for the counts.", "The d shells of Sr and Y are wide enough to take in part of the neighbours' states, so their weight in the filled states and at the Fermi level can be too high.", "These states are calculated without spin–orbit coupling, which would split Pt 5d."], "values": {"filled_shells": {"Y 4d": {"electrons_per_atom": 1.9, "centre_eV": -2.9, "lower_mark_eV": -4.7, "upper_mark_eV": -0.6}, "Pt 5d": {"electrons_per_atom": 9.2, "centre_eV": -3.04, "lower_mark_eV": -4.2, "upper_mark_eV": -1.9}}, "states_at_the_fermi_level_per_eV_per_atom": 0.37, "mean_states_per_eV_per_atom_in_ranges_from_the_fermi_level": {"−1.5 to 0 eV": 0.27, "−0.3 to 0 eV": 0.36, "0 to 0.3 eV": 0.45, "0 to 1.5 eV": 0.67}, "shares_at_the_fermi_level_percent": {"Y 4d": 30, "Sr 4d": 23, "Pt 5d": 13, "the rest": 34}, "states_at_the_fermi_level_per_eV_per_atom_of_its_element": {"Sr 4d": 0.34, "Y 4d": 0.46, "Pt 5d": 0.094}}, "structure": {"cell": {"a": 4.435, "b": 7.578, "c": 5.766}, "sites": [["Sr", "2a", 0, 0.0683, 0], ["Y", "2a", 0, 0.5678, 0.2268], ["Pt", "2a", 0, 0.2437, 0.5088], ["Pt", "2a", 0, 0.679, 0.7138]], "relaxed_in": "r²SCAN", "starting_structure": "a guess, made by putting other elements into another crystal's structure, and relaxing or resizing it with learned potentials"}, "ground_state": {"method": "r²SCAN", "program": "our DFT code", "energy_above_hull_meV_per_atom": 7, "magnetic_order": "none"}, "notes_on_the_results": {"notes": ["Within 1.5 eV of the Fermi level the density of states, per eV and atom and averaged over about 0.1 eV, is highest (1.24) at +1.45 eV. Unaveraged, it is under 0.002, as in a gap or a very light band, from about −1.13 to −0.93 eV."]}, "run_times": {"this_property": ["Our DFT code, r²SCAN single point with density of states, 2 runs (8 atoms, 240 k-points, 1,620-point k-mesh for the density of states): 47 to 50 s each on 16 vCPUs (AMD EPYC).", "Of these, the runs added for the analysis of the shells (methods run: r²SCAN) used 13 vCPU-minutes.", "Of these, the runs added for the analysis of the Fermi level (methods run: r²SCAN) used 13 vCPU-minutes.", "A calculation may also rest on runs that weren't added for it."]}}